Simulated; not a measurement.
{"material": "P-3m1 Ba₃MgNb₂O₉(10-12) on I-4 Cu₂ZnGeTe₄(100)", "family": "junctions of semiconductors and insulators", "design": {"substrate": "Cu2ZnGeTe4", "film": "Ba3MgNb2O9", "fit": 1}, "method": "One abrupt interface between two stoichiometric slabs in vacuum, at 0 K, with the film strained to the substrate. Indices are on the axes of each space group's standard setting. Each crystal was relaxed beforehand in r²SCAN+rVV10 in VASP. The learned potential PET-MAD ranked its faces and endings, and with D3 chose the arrangement, and but for magnetic metals and some other magnets set the film's thinning and inner displacements and each slab's far face, which DFT holds as they are. r²SCAN+rVV10 in our DFT code (PAW, 480 eV, dipole correction) relaxed up to 6 Å on each side of the interface, and the same atoms of each slab alone, for up to three pairs of endings. The values are those of the pair with the highest work of separation less the cost of its two cuts, which is the potential's less what the bare slabs gain in DFT. Band edges are those of the unstrained bulk crystals in HSE06, plus any spin–orbit shift from r²SCAN in VASP, lined up by the atoms' potentials in each slab's middle, and followed to the interface along any field there.", "check_against_measurements": {"summary": "The valence offsets were compared with published measurements on 103 pairs, whatever face was measured, and the conduction offsets on 40, many of them derived from measured gaps. They were 0.91 and 0.93 eV off (root mean square). Half of the valence offsets were within 0.38 eV, but 19 missed by over 1 eV, and the worst by 3.9 eV. Sorted afterwards, those with a face that is said to be made neutral by a partly filled plane, or with a warning of a field, did no better than predicting no change, and those with a gap of over 6 eV were about 1.2 eV off. The work and the dipole are unchecked. About a fifth of the library was added after this comparison: most of its magnets, ordered alloys and semimetals, every crystal of over 24 atoms, and those with Pr, Nd or a noble gas.", "properties": {"valence offset": {"bar": "missed, with a mean error in a change of 0.92 eV, against a bar of 0.35 and 1.76 for predicting no change", "least_change_taken_as_resolved": "0.95 eV"}, "conduction offset": {"bar": "missed, with a mean error in a change of 0.70 eV, against a bar of 0.35 and 1.42 for predicting no change", "least_change_taken_as_resolved": "0.95 eV"}}}, "warnings": ["Spin–orbit coupling may close or invert Cu₂ZnGeTe₄'s gap, which these edges don't allow for, so they may be out by a few tenths of an eV.", "Nothing tests how far the two crystals would react in time, or whether this interface could be grown. Other faces, endings or oxygen contents can give very different values."], "caution": "Some of these results are doubtful; see the notes after them.", "substrate": {"formula": "Cu2ZnGeTe4", "space_group": "I-4", "lattice_lengths_A": [5.994, 5.994, 11.93], "face": "(100)", "cells_in_the_ending": 1, "outer_planes_before_relaxing": "Te₂, Cu₂ZnGe at 1.6 Å, Te₄ at 3.1 Å (the cut goes through a plane of Te₄, and leaves it partly filled, with Te₂)", "on_the_relaxed_bare_face": "each element's outermost atom lies at a depth of 0.0 Å for Te, 0.8 Å for Zn, 1.7 Å for Ge and 1.8 Å for Cu", "hse06_gap_eV": 0.39, "r2scan_rvv10_gap_without_spin_orbit_coupling_eV": 0.04, "spin_orbit_coupling_included": true, "bare_ionisation_energy_eV": 4.73, "bare_electron_affinity_eV": 4.34}, "film": {"formula": "Ba3MgNb2O9", "space_group": "P-3m1", "lattice_lengths_A": [5.762, 5.762, 7.072], "face": "(10-12)", "cells_in_the_ending": 1, "outer_planes_before_relaxing": "O₃, Ba₃MgNb₂O₃ at 1.4 Å, O₆ at 2.9 Å (the cut goes through a plane of O₆, and leaves it partly filled, with O₃)", "on_the_relaxed_bare_face": "each element's outermost atom lies at a depth of 0.0 Å for O, 1.0 Å for Nb, 1.1 Å for Ba and 1.7 Å for Mg", "note": "The lattice lengths are the unstrained crystal's, and the bare levels the strained film's.", "hse06_gap_eV": 4.26, "r2scan_rvv10_gap_without_spin_orbit_coupling_eV": 3.29, "spin_orbit_coupling_included": true, "bare_ionisation_energy_eV": 7.08, "bare_electron_affinity_eV": 2.82}, "fit": "1 cell of Ba₃MgNb₂O₉(10-12) on 1 of Cu₂ZnGeTe₄(100), with [1-210] along [010], in 71.5 Å² and 169 atoms; the film is strained by +4.0% and −2.5% in the plane and +0.1% along its normal", "values": {"valence_offset_eV": -2.92, "conduction_offset_eV": 0.95, "work_of_separation_J_per_m2": 0.76, "shortest_distance_across_A": 1.84, "interface_dipole_eV": -0.57, "alignment": "straddling (type I), with the lower conduction edge in Cu₂ZnGeTe₄ and the higher valence edge in Cu₂ZnGeTe₄"}, "standard_errors": {"work_of_separation_J_per_m2": 0.02, "valence_offset_eV": 0.43, "conduction_offset_eV": 0.43, "interface_dipole_eV": 0.42, "shortest_distance_across_A": 0.03}, "definitions": {"valence_offset_eV": "The film's valence edge less the substrate's.", "conduction_offset_eV": "The film's conduction edge less the substrate's.", "work_of_separation_J_per_m2": "The energy to part the interface into two relaxed slabs, with the film still strained.", "shortest_distance_across_A": "The shortest distance between an atom of the substrate and one of the film.", "interface_dipole_eV": "How far joining raises the film's levels against the substrate's, from where a common vacuum level puts them.", "standard_errors": "Rough allowances for tied endings, a field in a slab, charge in r²SCAN's bands or a semimetal's gap on the k-mesh. They aren't statistical, and leave out the method's own error."}, "search": ["the learned potential PET-MAD, with D3's dispersion, relaxed 64 placings of 2 pairs of endings, and has a work of separation of 0.77 J/m² for this one", "Cu₂ZnGeTe₄ ends, before relaxing and in one cell of its face, in Te₂, Cu₂ZnGe at 1.6 Å, Te₄ at 3.1 Å (the cut goes through a plane of Te₄, and leaves it partly filled, with Te₂)", "Ba₃MgNb₂O₉ ends, before relaxing and in one cell of its face, in O₃, Ba₃MgNb₂O₃ at 1.4 Å, O₆ at 2.9 Å (the cut goes through a plane of O₆, and leaves it partly filled, with O₃)"], "other_endings": ["in the same DFT with Cu₂ZnGeTe₄ ending in another arrangement of the same planes, which ranks 0.01 J/m² behind: valence offset −2.06 eV, conduction offset +1.80 eV, dipole +0.26 eV and work of separation 0.72 J/m², with a bare ionisation energy of 4.75 eV for Cu₂ZnGeTe₄ and O–Cu nearest across (its joined cell's furthest atom, of Zn, moved 1.32 Å; less sure, for next to no gap in the joined cell and a rearranged joined cell)", "another pair of endings ties with the first, in this ranking or in the potential's alone, so its values could have come first"], "bonding": "shortest distance across 1.84 Å (O–Cu, the film's atom first); contacts within 1.17 times their covalent radii and 0.7 Å of both atoms' shortest: O–Cu 1.4 per nm² at 1.84 Å, O–Zn 1.4 per nm² at 1.87 Å, Mg–Te 1.4 per nm² at 2.93 Å, Nb–Te 1.4 per nm² at 3.17 Å, Ba–Te 4.2 per nm² at 3.56–3.76 Å", "structure": {"cell_A": [[5.994, 0.0, 0.0], [0.0, 11.93, 0.0], [0.0, 0.0, 60.48]], "symbols": "Te Te Cu Cu Zn Ge Te Te Te Te Cu Cu Zn Ge Te Te Te Te Cu Cu Zn Ge Te Te Te Te Cu Cu Zn Ge Te Te Te Te Cu Cu Zn Ge Te Te Te Te Cu Cu Zn Ge Te Te Te Te Cu Cu Zn Ge Te Te Te Te Cu Cu Zn Ge Te Te O O O Nb O Ba Ba Mg O Ba O Nb O O O O O O Nb O Ba Ba Mg O Ba O Nb O O O O O O Nb O Ba Ba Mg O Ba O Nb O O O O O O Nb O Ba Ba Mg O Ba O Nb O O O O O O Nb O Ba Ba Mg O Ba O Nb O O O O O O Nb O Ba Ba Mg O Ba O Nb O O O O O O Nb O Ba Ba Mg O Ba O Nb O O O", "substrate_atoms": 64, "positions_from_the_learned_potential_A": [[4.77, 1.42, 7.76], [1.26, 4.61, 7.72], [2.7, 5.32, 9.54], [0.02, 8.98, 10.48], [3.23, 0.76, 9.58], [0.03, 3.06, 9.29], [1.7, 7.31, 10.86], [4.49, 4.42, 10.99], [4.28, 10.59, 10.93], [1.37, 1.57, 11.07], [5.94, 11.85, 12.43], [2.99, 2.97, 12.48], [0.01, 5.98, 12.45], [2.98, 8.94, 12.51], [4.5, 1.48, 13.91], [1.43, 10.46, 13.97], [1.56, 4.49, 13.99], [4.49, 7.44, 14.05], [3.0, 5.96, 15.48], [0.0, 8.95, 15.48], [3.0, 0.0, 15.48], [0.0, 2.98, 15.48], [1.5, 7.44, 16.91], [4.43, 4.49, 16.97], [4.56, 10.46, 16.98], [1.49, 1.48, 17.04], [0.0, 0.0, 18.48], [3.0, 2.98, 18.48], [0.0, 5.96, 18.48], [3.0, 8.95, 18.48], [4.5, 1.48, 19.91], [1.43, 10.46, 19.97], [1.56, 4.49, 19.98], [4.49, 7.44, 20.04], [3.0, 5.96, 21.47], [0.0, 8.95, 21.47], [3.0, 0.0, 21.47], [0.0, 2.98, 21.47], [1.5, 7.44, 22.9], [4.43, 4.49, 22.96], [4.56, 10.46, 22.98], [1.49, 1.48, 23.04], [0.0, 0.0, 24.47], [3.0, 2.98, 24.47], [0.0, 5.96, 24.47], [3.0, 8.95, 24.47], [4.5, 1.48, 25.9], [1.43, 10.46, 25.96], [1.56, 4.49, 25.97], [4.49, 7.44, 26.03], [3.05, 5.86, 27.53], [5.94, 8.99, 27.44], [2.88, 0.14, 27.48], [5.99, 2.99, 27.47], [1.45, 7.45, 28.8], [4.76, 4.66, 29.02], [4.57, 10.6, 28.87], [1.64, 1.78, 29.1], [0.38, 11.83, 30.07], [4.22, 3.38, 31.0], [0.61, 7.12, 31.17], [3.01, 9.0, 30.21], [1.44, 10.38, 31.78], [4.07, 7.03, 31.54], [1.08, 2.74, 52.62], [4.15, 6.77, 52.75], [1.18, 6.79, 52.76], [2.66, 6.85, 51.72], [2.82, 0.78, 51.61], [5.64, 4.87, 51.7], [5.57, 0.9, 51.38], [2.68, 10.77, 51.12], [2.68, 4.72, 51.4], [5.66, 8.55, 51.51], [2.67, 8.81, 51.45], [2.43, 2.75, 51.36], [1.3, 2.65, 49.91], [4.24, 2.75, 50.31], [4.23, 6.82, 49.98], [1.14, 6.8, 50.0], [1.06, 10.83, 50.02], [4.29, 10.75, 50.0], [5.68, 10.76, 48.63], [5.68, 4.78, 48.63], [2.69, 8.64, 48.56], [2.7, 4.84, 48.6], [5.65, 2.78, 48.59], [5.71, 8.79, 48.56], [2.72, 0.8, 48.5], [5.63, 0.76, 48.52], [5.68, 6.66, 48.56], [4.26, 6.76, 47.2], [1.12, 6.76, 47.2], [1.19, 10.74, 47.14], [4.19, 10.74, 47.14], [4.12, 2.79, 47.07], [1.26, 2.79, 47.07], [2.69, 2.84, 45.77], [2.69, 8.78, 45.73], [5.69, 0.79, 45.69], [5.69, 8.76, 45.7], [2.69, 6.76, 45.69], [2.69, 0.79, 45.69], [5.69, 4.75, 45.69], [2.69, 4.74, 45.65], [2.69, 10.68, 45.62], [1.26, 10.73, 44.31], [4.11, 10.73, 44.31], [4.19, 2.78, 44.25], [1.19, 2.78, 44.25], [1.12, 6.76, 44.18], [4.26, 6.76, 44.18], [5.69, 6.81, 42.88], [5.68, 0.82, 42.84], [2.69, 4.77, 42.8], [2.69, 0.8, 42.81], [5.69, 10.73, 42.81], [5.69, 4.76, 42.81], [2.69, 8.73, 42.8], [5.69, 8.71, 42.77], [5.69, 2.72, 42.73], [4.26, 2.77, 41.42], [1.12, 2.77, 41.43], [1.19, 6.75, 41.36], [4.19, 6.75, 41.36], [4.12, 10.73, 41.3], [1.26, 10.73, 41.3], [2.69, 10.78, 39.99], [2.69, 4.79, 39.95], [5.69, 8.74, 39.92], [5.69, 4.77, 39.92], [2.69, 2.77, 39.92], [2.69, 8.74, 39.92], [5.69, 0.77, 39.92], [2.69, 0.75, 39.88], [2.69, 6.69, 39.84], [1.26, 6.74, 38.54], [4.11, 6.74, 38.54], [4.19, 10.72, 38.47], [1.19, 10.72, 38.47], [1.12, 2.77, 38.41], [4.26, 2.77, 38.41], [5.68, 2.85, 37.06], [5.65, 8.77, 37.06], [2.68, 0.87, 37.03], [2.69, 8.74, 37.09], [5.67, 6.74, 37.06], [5.7, 0.75, 37.06], [2.7, 4.68, 37.03], [5.68, 4.74, 37.0], [5.67, 10.71, 36.98], [4.29, 10.74, 35.6], [1.07, 10.7, 35.62], [1.17, 2.76, 35.6], [4.29, 2.72, 35.59], [4.21, 6.71, 35.38], [1.27, 6.76, 35.66], [2.55, 6.77, 34.3], [2.69, 0.81, 34.23], [5.63, 4.68, 34.06], [5.64, 0.92, 34.03], [2.65, 10.73, 34.41], [2.72, 4.75, 34.24], [5.63, 8.65, 34.29], [2.74, 8.7, 34.28], [2.6, 2.71, 33.91], [1.14, 2.77, 32.86], [4.1, 2.76, 32.73], [1.17, 6.72, 32.9]], "relaxed_positions_A": [[4.77, 1.42, 7.76], [1.26, 4.61, 7.72], [2.7, 5.32, 9.54], [0.02, 8.98, 10.48], [3.23, 0.76, 9.58], [0.03, 3.06, 9.29], [1.7, 7.31, 10.86], [4.49, 4.42, 10.99], [4.28, 10.59, 10.93], [1.37, 1.57, 11.07], [5.94, 11.85, 12.43], [2.99, 2.97, 12.48], [0.01, 5.98, 12.45], [2.98, 8.94, 12.51], [4.5, 1.48, 13.91], [1.43, 10.46, 13.97], [1.56, 4.49, 13.99], [4.49, 7.44, 14.05], [3.0, 5.96, 15.48], [0.0, 8.95, 15.48], [3.0, 0.0, 15.48], [0.0, 2.98, 15.48], [1.5, 7.44, 16.91], [4.43, 4.49, 16.97], [4.56, 10.46, 16.98], [1.49, 1.48, 17.04], [0.0, 0.0, 18.48], [3.0, 2.98, 18.48], [0.0, 5.96, 18.48], [3.0, 8.95, 18.48], [4.5, 1.48, 19.91], [1.43, 10.46, 19.97], [1.56, 4.49, 19.98], [4.49, 7.44, 20.04], [3.0, 5.96, 21.47], [0.0, 8.95, 21.47], [3.0, 0.0, 21.47], [0.0, 2.98, 21.47], [1.5, 7.44, 22.9], [4.43, 4.49, 22.96], [4.56, 10.46, 22.98], [1.49, 1.48, 23.04], [0.0, 0.0, 24.47], [3.0, 2.98, 24.47], [0.0, 5.96, 24.47], [3.0, 8.95, 24.47], [4.5, 1.48, 25.9], [1.43, 10.46, 25.96], [1.56, 4.49, 25.97], [4.49, 7.44, 26.03], [3.05, 5.86, 27.52], [5.95, 8.98, 27.44], [2.86, 0.16, 27.48], [5.99, 2.99, 27.46], [1.46, 7.45, 28.79], [4.77, 4.67, 29.0], [4.56, 10.6, 28.84], [1.63, 1.79, 29.12], [0.4, 11.79, 30.0], [4.23, 3.4, 31.0], [0.62, 7.15, 31.18], [3.02, 8.99, 30.21], [1.46, 10.39, 31.77], [4.07, 6.98, 31.53], [1.08, 2.75, 52.63], [4.15, 6.77, 52.76], [1.18, 6.79, 52.77], [2.66, 6.86, 51.73], [2.83, 0.79, 51.62], [5.64, 4.88, 51.71], [5.57, 0.91, 51.39], [2.68, 10.77, 51.13], [2.68, 4.72, 51.4], [5.66, 8.56, 51.52], [2.67, 8.82, 51.46], [2.43, 2.75, 51.37], [1.3, 2.65, 49.91], [4.24, 2.75, 50.32], [4.24, 6.83, 49.99], [1.14, 6.8, 50.0], [1.06, 10.84, 50.03], [4.29, 10.75, 50.0], [5.69, 10.77, 48.63], [5.68, 4.78, 48.63], [2.69, 8.65, 48.57], [2.7, 4.85, 48.61], [5.65, 2.79, 48.6], [5.71, 8.8, 48.57], [2.72, 0.81, 48.51], [5.63, 0.76, 48.53], [5.69, 6.67, 48.57], [4.26, 6.77, 47.21], [1.12, 6.76, 47.21], [1.19, 10.74, 47.14], [4.19, 10.74, 47.14], [4.12, 2.79, 47.08], [1.27, 2.8, 47.08], [2.69, 2.84, 45.77], [2.69, 8.79, 45.74], [5.69, 0.8, 45.7], [5.69, 8.77, 45.7], [2.69, 6.77, 45.7], [2.69, 0.8, 45.7], [5.69, 4.76, 45.7], [2.69, 4.74, 45.66], [2.69, 10.69, 45.63], [1.27, 10.74, 44.32], [4.12, 10.74, 44.32], [4.19, 2.78, 44.26], [1.19, 2.78, 44.26], [1.12, 6.76, 44.19], [4.26, 6.77, 44.19], [5.69, 6.82, 42.89], [5.68, 0.83, 42.85], [2.69, 4.77, 42.81], [2.69, 0.81, 42.82], [5.69, 10.74, 42.81], [5.69, 4.77, 42.81], [2.69, 8.73, 42.81], [5.69, 8.72, 42.77], [5.69, 2.73, 42.74], [4.26, 2.78, 41.43], [1.12, 2.78, 41.43], [1.19, 6.76, 41.37], [4.19, 6.75, 41.37], [4.12, 10.74, 41.3], [1.27, 10.74, 41.31], [2.69, 10.79, 40.0], [2.69, 4.8, 39.96], [5.69, 8.74, 39.92], [5.69, 4.78, 39.93], [2.69, 2.78, 39.93], [2.69, 8.74, 39.93], [5.69, 0.77, 39.92], [2.69, 0.76, 39.89], [2.69, 6.7, 39.85], [1.27, 6.75, 38.54], [4.12, 6.75, 38.55], [4.19, 10.73, 38.48], [1.19, 10.73, 38.48], [1.12, 2.78, 38.42], [4.26, 2.78, 38.42], [5.68, 2.85, 37.07], [5.65, 8.78, 37.08], [2.68, 0.88, 37.04], [2.69, 8.75, 37.1], [5.67, 6.74, 37.07], [5.7, 0.76, 37.07], [2.7, 4.69, 37.04], [5.69, 4.75, 37.01], [5.68, 10.71, 36.99], [4.29, 10.74, 35.61], [1.07, 10.71, 35.63], [1.17, 2.76, 35.61], [4.3, 2.73, 35.6], [4.22, 6.71, 35.38], [1.28, 6.78, 35.67], [2.55, 6.78, 34.31], [2.71, 0.81, 34.25], [5.64, 4.68, 34.07], [5.63, 0.91, 34.05], [2.65, 10.74, 34.43], [2.7, 4.76, 34.26], [5.62, 8.66, 34.29], [2.75, 8.7, 34.29], [2.6, 2.71, 33.92], [1.14, 2.76, 32.87], [4.1, 2.79, 32.73], [1.17, 6.73, 32.92]], "largest_force_eV_per_A": 0.034}, "notes_on_the_results": {"known_limit": "Our DFT code often warns that a k-mesh, which is shifted off Γ, lacks the crystal's symmetry. For 107 bulk crystals with that warning, the HSE06 gaps were within 0.1 eV of VASP's. Its effect on the slabs is untested. ", "warnings": ["Cu₂ZnGeTe₄'s bare levels, and so the dipole, are those of its partly filled plane, and may be far from a real surface's. So may the line-up, where the crystals hardly bond.", "Ba₃MgNb₂O₉'s bare levels, and so the dipole, are those of its partly filled plane, and may be far from a real surface's. So may the line-up, where the crystals hardly bond.", "The joined cell has rearranged, moving an atom of Zn in Cu₂ZnGeTe₄ by 1.5 Å, and another search could end elsewhere.", "The crystals have begun to react or mix, and the values include that. These atoms have lost at least half of their shortest bonds to their own crystal, and are bonded to the other: 1 Cu of Cu₂ZnGeTe₄ (from Te to O).", "Alone, the slab of Cu₂ZnGeTe₄ has rearranged, moving an atom of Zn by 2.4 Å. Its bare levels are that slab's, and the work is measured against it."]}, "run_times": ["structure search with the learned potential PET-MAD and D3 (169 atoms): 643 s on 16 vCPUs (AMD EPYC).", "r²SCAN+rVV10 potentials and edges of a bulk crystal in our DFT code, 2 runs (8 to 15 atoms): 8 to 10 s each on 16 vCPUs (AMD EPYC).", "HSE06 band edges of a bulk crystal in our DFT code, 2 runs (8 to 15 atoms): 10 to 16 s each on 16 vCPUs (AMD EPYC).", "r²SCAN+rVV10 relaxation of a slab in our DFT code, 5 runs (64 to 169 atoms): 135 to 1,613 s each on 16 vCPUs (AMD EPYC, Intel Xeon).", "r²SCAN+rVV10 single point of a slab in our DFT code, 5 runs (64 to 169 atoms): 60 to 680 s each on 16 vCPUs (AMD EPYC, Intel Xeon)."]}